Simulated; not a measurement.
{"property": "segregation of a dopant, solute or vacancy to a planar fault", "host": "C", "host_structure": "diamond-cubic", "fault": "intrinsic stacking fault on (1 1 1)", "guest": "As on a site of C, neutral, with its carrier, as in a heavily doped crystal", "series": ["Guests on sites of C at the intrinsic stacking fault on (1 1 1) in diamond-cubic C"], "definition": "A segregation energy is that of the cell with the guest at a site, less that with it at the reference, 10.6 Å from the fault's middle. A negative one means that the fault binds the guest. The record is for this charge alone, which needn't be the stable one. The dopant's carrier stays in the cell, at 6.7×10²⁰ per cm³, so a shallow one stands for a heavily doped crystal, and not for a lone neutral dopant.", "method": "r²SCAN in VASP 6.6.1, with plane waves and PAW, in a fixed periodic cell of 264 sites, in which the faults lie 23 Å apart and the guest 8.7 Å from its images. The learned potential PET-MAD, which knows no charge, relaxed 24 starts, with the guest or its neighbours pushed off each site. r²SCAN relaxed every atom, from each ideal site, shaken and without symmetry. It took the PAW files C and As, and our own optimiser moved the atoms. Any Bader charges are critic2's, on VASP's grid, and any moments are within the PAW spheres. The plane waves had a cutoff of 500 eV, with Gaussian smearing of 0.05 eV, and energies are taken to zero width. It was relaxed on 4×4×1 k-points, and its energy is on 8×8×2. Each final structure was run with and without spin, on the coarser mesh, unless it had closed shells and a gap of over 0.4 eV, and the lower state kept. HSE06 and PBEsol repeated the main sites as single points on r²SCAN's structures, at 500 and 500 eV. The structures were scaled by 0.998 for PBEsol, which brings the pure host to that functional's own volume. HSE06 began from r²SCAN's spin, at the one k-point (¼, ¼, ¼) and with a coarser grid for the orbitals, and its energies add r²SCAN's change from those to its own mesh and grid. There is no spin–orbit coupling, and no vibration or temperature. Neighbours are listed out to 1.88 Å, or to 1.22 times the nearest one's distance if that is more. The clean fault's and the perfect crystal's values are from smaller cells, with their own meshes and cutoffs.", "known_errors": "No segregation energy has been checked against a measurement. Wider or longer cells moved ten guests' energies by 0.003 eV (3%) on average, and at most by 0.019. A search with about three times the starts, and harder shakes, changed one of 32 cases drawn at random by over 0.01 eV: an interstitial H, by 0.08. None of those guests had a lone pair. Any checks and tests that are quoted were made in another program, our DFT code, on like cells. On 33 cases in semiconductors, the two programs' segregation energies differed on average by 0.005 eV (2%) in r²SCAN and 0.004 (2%) in HSE06, and at most by 0.04 of 1.5 eV.", "doubts": ["Some of these results are doubtful; see the notes after them."], "segregation_energy_on_the_site_nearest_the_fault's_middle_eV": {"r2SCAN": -0.253, "HSE06": -0.241, "PBEsol": -0.275}, "agreement": "The methods agree on the sign. They span 0.034, or 13% of their mean size.", "sites": [{"height_ang": -0.26, "segregation_energy_eV": {"r2SCAN": -0.253, "HSE06": -0.241, "PBEsol": -0.275}, "r2SCAN": {"without_the_guest": {"stacking": "hexagonal", "neighbours_ang": "3 C at 1.545, 1 C at 1.564"}, "neighbours_ang": "1 C at 1.776, 3 C at 1.781", "move_off_the_site_ang": 0.01, "bader_charge_e": 1.6, "segregation_on_the_coarser_mesh_eV": -0.282}}, {"height_ang": -1.82, "segregation_energy_eV": {"r2SCAN": -0.106, "HSE06": -0.105, "PBEsol": -0.121}, "r2SCAN": {"without_the_guest": {"stacking": "hexagonal", "neighbours_ang": "3 C at 1.543, 1 C at 1.564"}, "neighbours_ang": "4 C at 1.773", "move_off_the_site_ang": 0.01, "bader_charge_e": 1.6, "segregation_on_the_coarser_mesh_eV": -0.13}}, {"height_ang": -2.34, "segregation_energy_eV": {"r2SCAN": -0.007}, "r2SCAN": {"without_the_guest": {"stacking": "cubic", "neighbours_ang": "4 C at 1.542"}, "neighbours_ang": "2 C at 1.775, 2 C at 1.778", "move_off_the_site_ang": 0.01, "bader_charge_e": 1.6, "segregation_on_the_coarser_mesh_eV": -0.027}}, {"height_ang": -3.88, "segregation_energy_eV": {"r2SCAN": 0.123}, "r2SCAN": {"without_the_guest": {"stacking": "cubic", "neighbours_ang": "4 C at 1.541"}, "neighbours_ang": "4 C at 1.768", "move_off_the_site_ang": 0.01, "bader_charge_e": 1.6, "segregation_on_the_coarser_mesh_eV": 0.117}}, {"height_ang": -10.05, "segregation_energy_eV": {"r2SCAN": 0.002}, "r2SCAN": {"without_the_guest": {"stacking": "cubic", "neighbours_ang": "4 C at 1.542"}, "neighbours_ang": "4 C at 1.769", "move_off_the_site_ang": 0.0, "bader_charge_e": 1.6, "segregation_on_the_coarser_mesh_eV": -0.002}}, {"height_ang": 10.57, "role": "the reference", "stands_at_eV": 0.0, "r2SCAN": {"without_the_guest": {"stacking": "cubic", "neighbours_ang": "4 C at 1.542"}, "neighbours_ang": "4 C at 1.769", "move_off_the_site_ang": 0.0, "bader_charge_e": 1.6}}], "relaxation_volume_at_the_reference_from_the_cell's_pressure_r2SCAN_ang3": 12.0, "clean_fault_r2SCAN": {"energy_mJ_per_m2": 287, "expansion_along_the_normal_ang": 0.058, "volume_for_each_site_ang3": 5.66}, "perfect_crystal_r2SCAN": {"space_group": "Fd-3m (227)", "unstrained_cell_to_which_the_indices_refer": {"a_ang": 3.561, "b_ang": 3.561, "c_ang": 3.561, "alpha": 90.0, "beta": 90.0, "gamma": 90.0}, "bulk_modulus_at_fixed_shape_and_sites_GPa": 452, "unstrained_gap_on_its_own_denser_mesh_eV": 4.36}, "structures_r2SCAN": {"about": "The atoms are those nearest the guest, in Å from it, with z along the fault's normal.", "cell_ang": [[7.554, -4.361, 0.0], [0.0, 8.722, 0.0], [0.0, 0.0, 22.672]], "at_a_height_of_-0.26_ang": ["As 0.000 0.000 0.000", "C 0.000 0.000 -1.776", "C 1.448 0.836 0.613", "C 0.000 -1.673 0.613", "C -1.449 0.836 0.613", "C -1.274 -2.237 0.020", "C -1.300 2.222 0.020", "C 1.300 2.222 0.020", "C 2.574 0.015 0.020", "C 1.275 -2.237 0.020", "C -2.574 0.015 0.020", "C 0.000 -1.481 -2.131", "C 1.283 0.741 -2.132", "C -1.283 0.741 -2.132", "C 1.300 0.751 2.142", "C 0.000 -1.501 2.142", "C -1.300 0.751 2.142", "C 0.000 0.000 2.617"], "at_the_reference": ["As 0.000 0.000 0.000", "C 1.442 0.833 -0.598", "C 0.000 -1.665 -0.598", "C -1.442 0.833 -0.598", "C 0.000 0.000 1.771", "C 1.297 2.223 -0.012", "C 2.574 0.012 -0.012", "C -1.277 -2.235 -0.012", "C 1.277 -2.235 -0.012", "C -2.574 0.012 -0.012", "C -1.297 2.223 -0.012", "C -1.280 -0.739 2.116", "C 1.281 -0.739 2.116", "C 0.000 1.479 2.116", "C 1.297 0.749 -2.111", "C 0.000 -1.498 -2.110", "C -1.297 0.749 -2.111"]}, "notes_on_the_results": {"doubts": ["In HSE06 a structure had a closed gap at its one k-point."]}, "run_times": ["r²SCAN relaxation of the perfect crystal, in VASP (2 atoms): 87 s on 16 vCPUs (AMD EPYC).", "r²SCAN relaxation of a fault, with single points of it and of the perfect crystal, in VASP (22 atoms): 213 s on 32 vCPUs (AMD EPYC).", "a search of a guest's sites and forms on the learned potential PET-MAD (264 atoms): 223 s on 16 vCPUs (Intel Xeon).", "r²SCAN runs of the wide cell without a guest, in VASP, 2 runs (264 atoms): 2,324 to 17,678 s each on 32 vCPUs (AMD EPYC).", "r²SCAN relaxation and single point of a guest at one site, in VASP, 6 runs (264 atoms): 21,585 to 28,070 s each on 32 vCPUs (AMD EPYC).", "HSE06 single points on r²SCAN's structures, in VASP, 3 runs (264 atoms): 2,052 to 2,418 s each on 32 vCPUs (AMD EPYC).", "PBEsol search for the perfect crystal's volume, in VASP (2 atoms): 15 s on 16 vCPUs (AMD EPYC).", "PBEsol single points on r²SCAN's structures, in VASP, 3 runs (264 atoms): 6,856 to 10,887 s each on 32 vCPUs (AMD EPYC, Intel Xeon)."]}